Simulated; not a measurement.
{"material": "P3₁21 Te(10-10) on R-3m BaGeF₆(01-12)", "family": "junctions of semiconductors and insulators", "design": {"substrate": "BaGeF6", "film": "Te", "fit": 1}, "method": "One abrupt interface between two stoichiometric slabs in vacuum, at 0 K, with the film strained to the substrate. Indices are on the axes of each space group's standard setting. Each crystal was relaxed beforehand in r²SCAN+rVV10 in VASP. The learned potential PET-MAD ranked its faces and endings, and with D3 chose the arrangement, and but for magnetic metals and some other magnets set the film's thinning and inner displacements and each slab's far face, which DFT holds as they are. r²SCAN+rVV10 in our DFT code (PAW, 480 eV, dipole correction) relaxed up to 6 Å on each side of the interface, and the same atoms of each slab alone, for up to three pairs of endings. The values are those of the pair with the highest work of separation less the cost of its two cuts, which is the potential's less what the bare slabs gain in DFT. Band edges are those of the unstrained bulk crystals in HSE06, plus any spin–orbit shift from r²SCAN in VASP, lined up by the atoms' potentials in each slab's middle, and followed to the interface along any field there.", "check_against_measurements": {"summary": "The valence offsets were compared with published measurements on 103 pairs, whatever face was measured, and the conduction offsets on 40, many of them derived from measured gaps. They were 0.91 and 0.93 eV off (root mean square). Half of the valence offsets were within 0.38 eV, but 19 missed by over 1 eV, and the worst by 3.9 eV. Sorted afterwards, those with a face that is said to be made neutral by a partly filled plane, or with a warning of a field, did no better than predicting no change, and those with a gap of over 6 eV were about 1.2 eV off. The work and the dipole are unchecked. About a fifth of the library was added after this comparison: most of its magnets, ordered alloys and semimetals, every crystal of over 24 atoms, and those with Pr, Nd or a noble gas.", "properties": {"valence offset": {"bar": "missed, with a mean error in a change of 0.92 eV, against a bar of 0.35 and 1.76 for predicting no change", "least_change_taken_as_resolved": "0.95 eV"}, "conduction offset": {"bar": "missed, with a mean error in a change of 0.70 eV, against a bar of 0.35 and 1.42 for predicting no change", "least_change_taken_as_resolved": "0.95 eV"}}}, "warnings": ["Nothing tests how far the two crystals would react in time, or whether this interface could be grown. Other faces, endings or oxygen contents can give very different values."], "caution": "Some of these results are doubtful; see the notes after them.", "substrate": {"formula": "BaGeF6", "space_group": "R-3m", "lattice_lengths_A": [7.271, 7.271, 7.058], "face": "(01-12)", "cells_in_the_ending": 1, "outer_planes_before_relaxing": "F, F₂ at 1.1 Å, BaGe at 1.6 Å, F₂ at 2.2 Å (the cut goes through a plane of F₂, and leaves it partly filled, with F)", "on_the_relaxed_bare_face": "each element's outermost atom lies at a depth of 0.0 Å for F, 1.5 Å for Ge and 1.8 Å for Ba", "hse06_gap_eV": 8.56, "r2scan_rvv10_gap_without_spin_orbit_coupling_eV": 7.0, "spin_orbit_coupling_included": true, "bare_ionisation_energy_eV": 10.54, "bare_electron_affinity_eV": 1.99}, "film": {"formula": "Te", "space_group": "P3_121", "lattice_lengths_A": [4.467, 4.467, 5.95], "face": "(10-10)", "cells_in_the_ending": 1, "outer_planes_before_relaxing": "Te, Te at 1.0 Å, Te at 2.1 Å", "note": "The lattice lengths are the unstrained crystal's, and the bare levels the strained film's.", "hse06_gap_eV": 0.41, "r2scan_rvv10_gap_without_spin_orbit_coupling_eV": 0.34, "spin_orbit_coupling_included": true, "bare_ionisation_energy_eV": 4.83, "bare_electron_affinity_eV": 4.42}, "fit": "4 cells of Te(10-10) on 3 of BaGeF₆(01-12), with [1-210] along [2-201], in 105.0 Å² and 216 atoms; the film is strained by +3.0% and −4.2% in the plane and +0.5% along its normal", "values": {"valence_offset_eV": 5.68, "conduction_offset_eV": -2.47, "work_of_separation_J_per_m2": 0.22, "shortest_distance_across_A": 2.88, "interface_dipole_eV": -0.03, "alignment": "straddling (type I), with the lower conduction edge in Te and the higher valence edge in Te"}, "standard_errors": {}, "definitions": {"valence_offset_eV": "The film's valence edge less the substrate's.", "conduction_offset_eV": "The film's conduction edge less the substrate's.", "work_of_separation_J_per_m2": "The energy to part the interface into two relaxed slabs, with the film still strained.", "shortest_distance_across_A": "The shortest distance between an atom of the substrate and one of the film.", "interface_dipole_eV": "How far joining raises the film's levels against the substrate's, from where a common vacuum level puts them."}, "search": ["the learned potential PET-MAD, with D3's dispersion, relaxed 32 placings, and has a work of separation of 0.27 J/m² for this one", "BaGeF₆ ends, before relaxing and in one cell of its face, in F, F₂ at 1.1 Å, BaGe at 1.6 Å, F₂ at 2.2 Å (the cut goes through a plane of F₂, and leaves it partly filled, with F)", "Te ends, before relaxing and in one cell of its face, in Te, Te at 1.0 Å, Te at 2.1 Å", "Te is chiral, and the search may have laid it in either hand"], "other_endings": [], "bonding": "shortest distance across 2.88 Å (Te–F, the film's atom first); contacts within 1.17 times their covalent radii and 0.7 Å of both atoms' shortest: none", "structure": {"cell_A": [[4.812, 7.271, 0.0], [-9.624, 7.271, 0.0], [0.0, 0.0, 56.0]], "symbols": "F F F Ba Ge F F F F F F Ba Ge F F F F F F Ba Ge F F F F F F Ba Ge F F F F F F Ba Ge F F F F F F Ba Ge F F F F F F Ba Ge F F F F F F Ba Ge F F F F F F Ba Ge F F F F F F Ba Ge F F F F F F Ba Ge F F F F F F Ba Ge F F F F F F Ba Ge F F F F F F Ba Ge F F F F F F Ba Ge F F F F F F Ba Ge F F F F F F Ba Ge F F F F F F Ba Ge F F F Te Te Te Te Te Te Te Te Te Te Te Te Te Te Te Te Te Te Te Te Te Te Te Te Te Te Te Te Te Te Te Te Te Te Te Te Te Te Te Te Te Te Te Te Te Te Te Te Te Te Te Te Te Te Te Te Te Te Te Te Te Te Te Te Te Te Te Te Te Te Te Te", "substrate_atoms": 144, "positions_from_the_learned_potential_A": [[-1.83, 7.27, 6.93], [-4.73, 8.63, 7.97], [-4.73, 13.16, 7.98], [-3.36, 10.9, 8.69], [-0.99, 7.27, 8.45], [-6.97, 6.01, 9.17], [-2.16, 8.52, 9.16], [-1.01, 10.9, 10.0], [-0.25, 7.27, 10.13], [-3.97, 12.14, 11.09], [-3.97, 9.66, 11.09], [-2.71, 7.27, 11.59], [-0.31, 10.91, 11.69], [-1.47, 9.66, 12.24], [-6.29, 4.88, 12.24], [-0.37, 7.27, 13.11], [-4.39, 10.91, 13.33], [-3.29, 8.52, 14.17], [-3.29, 13.29, 14.17], [-2.04, 10.91, 14.76], [-4.45, 7.27, 14.76], [-5.61, 6.02, 15.34], [-0.8, 8.52, 15.34], [-4.5, 10.91, 16.19], [-3.71, 7.27, 16.41], [-2.61, 12.16, 17.25], [-2.61, 9.65, 17.25], [-1.36, 7.27, 17.83], [-3.77, 10.91, 17.83], [-0.11, 9.65, 18.42], [-4.93, 4.89, 18.42], [-3.82, 7.27, 19.26], [-3.03, 10.91, 19.48], [-1.92, 8.51, 20.36], [-6.77, 6.0, 20.37], [-0.69, 10.91, 20.92], [-3.1, 7.27, 20.91], [-4.3, 13.31, 21.5], [-4.24, 8.54, 21.51], [-3.08, 11.03, 22.42], [-2.41, 7.27, 22.6], [-5.99, 4.85, 23.62], [-1.24, 9.64, 23.37], [-4.87, 7.25, 23.89], [-2.41, 10.86, 24.09], [-3.56, 9.52, 24.41], [-3.47, 12.19, 24.71], [-1.7, 10.59, 25.7], [-6.64, 7.27, 6.93], [0.08, 1.36, 7.97], [0.08, 5.89, 7.98], [1.46, 3.63, 8.69], [-5.81, 7.27, 8.45], [2.65, 6.01, 9.17], [-6.97, 8.52, 9.16], [-5.83, 10.9, 10.0], [-5.06, 7.27, 10.13], [0.84, 4.87, 11.09], [0.85, 2.39, 11.09], [-7.52, 7.27, 11.59], [-5.12, 10.91, 11.69], [-6.29, 9.66, 12.24], [-6.29, 12.15, 12.24], [-5.18, 7.27, 13.11], [0.42, 3.64, 13.33], [-8.1, 8.52, 14.17], [1.52, 6.02, 14.17], [-6.85, 10.91, 14.76], [-9.26, 7.27, 14.76], [-5.61, 13.29, 15.34], [-5.61, 8.52, 15.34], [0.31, 3.64, 16.19], [-8.52, 7.27, 16.41], [2.2, 4.89, 17.25], [-7.42, 9.65, 17.25], [-6.17, 7.27, 17.83], [1.04, 3.64, 17.83], [-4.93, 9.65, 18.42], [-4.93, 12.16, 18.42], [-8.63, 7.27, 19.26], [1.78, 3.64, 19.48], [-6.74, 8.49, 20.39], [2.87, 6.01, 20.37], [-5.51, 10.9, 20.94], [-7.92, 7.25, 20.91], [0.54, 6.05, 21.51], [0.56, 1.24, 21.52], [1.69, 3.61, 22.41], [-7.24, 7.21, 22.61], [-6.01, 12.11, 23.44], [-6.1, 9.6, 23.47], [4.72, 7.28, 23.87], [2.39, 3.62, 24.09], [1.25, 2.31, 24.61], [1.32, 5.02, 24.49], [-6.48, 10.92, 25.68], [2.99, 7.27, 6.93], [0.08, 8.63, 7.97], [-4.73, 5.89, 7.98], [-3.36, 3.63, 8.69], [3.82, 7.27, 8.45], [-2.16, 6.01, 9.17], [2.65, 8.52, 9.16], [-1.01, 3.63, 10.0], [4.56, 7.27, 10.13], [-3.97, 4.87, 11.09], [0.85, 9.66, 11.09], [2.1, 7.27, 11.59], [-0.31, 3.63, 11.69], [-1.47, 2.39, 12.24], [-1.47, 4.88, 12.24], [4.44, 7.27, 13.11], [-4.39, 3.64, 13.33], [1.52, 8.52, 14.17], [-3.29, 6.02, 14.17], [-2.04, 3.64, 14.76], [0.36, 7.27, 14.76], [-0.8, 6.02, 15.34], [-0.8, 1.25, 15.34], [-4.5, 3.64, 16.19], [1.1, 7.27, 16.41], [-2.61, 4.89, 17.25], [-2.61, 2.38, 17.25], [3.45, 7.27, 17.83], [-3.77, 3.64, 17.83], [-0.11, 2.38, 18.42], [-0.11, 4.89, 18.42], [0.99, 7.27, 19.26], [-3.03, 3.64, 19.48], [2.89, 8.5, 20.37], [-1.95, 6.02, 20.37], [-0.68, 3.64, 20.92], [1.71, 7.27, 20.9], [-4.28, 6.05, 21.51], [0.58, 8.53, 21.51], [-3.21, 3.67, 22.47], [2.41, 7.26, 22.6], [-1.23, 4.92, 23.32], [-1.26, 2.41, 23.4], [-0.05, 7.31, 23.87], [-2.38, 3.71, 24.07], [1.37, 9.66, 24.71], [-3.41, 5.08, 24.63], [-1.45, 3.78, 25.57], [-2.08, 9.2, 49.07], [-1.34, 6.67, 48.15], [1.3, 6.94, 47.06], [-2.88, 7.63, 45.1], [0.27, 8.7, 44.11], [0.48, 5.31, 43.05], [-1.57, 9.5, 41.2], [-0.93, 6.88, 40.23], [1.68, 7.13, 39.16], [-2.77, 7.68, 37.31], [0.27, 8.7, 36.34], [0.48, 5.31, 35.27], [-1.57, 9.5, 33.42], [-0.93, 6.88, 32.45], [1.71, 7.23, 31.48], [-2.64, 7.67, 29.41], [0.57, 8.06, 28.1], [0.74, 5.31, 27.54], [2.73, 5.57, 49.07], [-6.15, 10.31, 48.15], [-3.51, 10.58, 47.06], [1.93, 4.0, 45.1], [-4.54, 12.34, 44.11], [-4.33, 8.95, 43.05], [3.24, 5.86, 41.2], [-5.75, 10.52, 40.23], [-3.13, 10.76, 39.16], [2.04, 4.04, 37.31], [-4.54, 12.34, 36.34], [-4.33, 8.95, 35.27], [3.24, 5.86, 33.42], [-5.75, 10.52, 32.45], [-3.08, 10.78, 31.38], [2.31, 4.14, 29.5], [-4.71, 12.23, 28.5], [-4.16, 8.95, 27.43], [-4.49, 5.57, 49.07], [-3.74, 3.04, 48.15], [-1.1, 3.31, 47.06], [-0.48, 11.27, 45.1], [-2.14, 5.07, 44.11], [-1.93, 1.68, 43.05], [-3.97, 5.86, 41.2], [-3.34, 3.25, 40.23], [-0.72, 3.49, 39.16], [-5.18, 4.04, 37.31], [-2.14, 5.07, 36.34], [-1.93, 1.68, 35.27], [-3.97, 5.86, 33.42], [-3.34, 3.25, 32.45], [-0.68, 3.51, 31.38], [-5.03, 4.13, 29.19], [-2.38, 5.01, 28.5], [-1.62, 1.56, 27.39], [0.32, 1.93, 49.07], [-8.56, 6.67, 48.15], [-5.92, 6.94, 47.06], [4.33, 7.63, 45.1], [-6.95, 8.7, 44.11], [-6.74, 5.31, 43.05], [0.84, 2.23, 41.2], [-8.15, 6.88, 40.23], [-5.54, 7.13, 39.16], [-0.36, 0.41, 37.31], [-6.95, 8.7, 36.34], [-6.74, 5.31, 35.27], [0.84, 2.23, 33.42], [-8.15, 6.88, 32.45], [-5.51, 7.2, 31.46], [-0.22, 0.34, 29.47], [-6.73, 8.26, 28.35], [-6.52, 5.61, 27.37]], "relaxed_positions_A": [[-1.83, 7.27, 6.93], [-4.73, 8.63, 7.97], [-4.73, 13.16, 7.98], [-3.36, 10.9, 8.69], [-0.99, 7.27, 8.45], [-6.97, 6.01, 9.17], [-2.16, 8.52, 9.16], [-1.01, 10.9, 10.0], [-0.25, 7.27, 10.13], [-3.97, 12.14, 11.09], [-3.97, 9.66, 11.09], [-2.71, 7.27, 11.59], [-0.31, 10.91, 11.69], [-1.47, 9.66, 12.24], [-6.29, 4.88, 12.24], [-0.37, 7.27, 13.11], [-4.39, 10.91, 13.33], [-3.29, 8.52, 14.17], [-3.29, 13.29, 14.17], [-2.04, 10.91, 14.76], [-4.45, 7.27, 14.76], [-5.61, 6.02, 15.34], [-0.8, 8.52, 15.34], [-4.5, 10.91, 16.19], [-3.71, 7.27, 16.41], [-2.61, 12.16, 17.25], [-2.61, 9.65, 17.25], [-1.36, 7.27, 17.83], [-3.77, 10.91, 17.83], [-0.11, 9.65, 18.42], [-4.93, 4.89, 18.42], [-3.82, 7.27, 19.26], [-3.03, 10.91, 19.48], [-1.93, 8.51, 20.35], [-6.77, 6.0, 20.35], [-0.68, 10.91, 20.93], [-3.1, 7.27, 20.91], [-4.29, 13.3, 21.49], [-4.25, 8.52, 21.5], [-3.09, 11.0, 22.34], [-2.4, 7.26, 22.59], [-5.98, 4.82, 23.49], [-1.24, 9.61, 23.27], [-4.88, 7.23, 23.92], [-2.4, 10.84, 24.01], [-3.56, 9.51, 24.33], [-3.45, 12.18, 24.59], [-1.65, 10.58, 25.58], [-6.64, 7.27, 6.93], [0.08, 1.36, 7.97], [0.08, 5.89, 7.98], [1.46, 3.63, 8.69], [-5.81, 7.27, 8.45], [2.65, 6.01, 9.17], [-6.97, 8.52, 9.16], [-5.83, 10.9, 10.0], [-5.06, 7.27, 10.13], [0.84, 4.87, 11.09], [0.85, 2.39, 11.09], [-7.52, 7.27, 11.59], [-5.12, 10.91, 11.69], [-6.29, 9.66, 12.24], [-6.29, 12.15, 12.24], [-5.18, 7.27, 13.11], [0.42, 3.64, 13.33], [-8.1, 8.52, 14.17], [1.52, 6.02, 14.17], [-6.85, 10.91, 14.76], [-9.26, 7.27, 14.76], [-5.61, 13.29, 15.34], [-5.61, 8.52, 15.34], [0.31, 3.64, 16.19], [-8.52, 7.27, 16.41], [2.2, 4.89, 17.25], [-7.42, 9.65, 17.25], [-6.17, 7.27, 17.83], [1.04, 3.64, 17.83], [-4.93, 9.65, 18.42], [-4.93, 12.16, 18.42], [-8.63, 7.27, 19.26], [1.78, 3.64, 19.48], [-6.76, 8.5, 20.37], [2.87, 6.02, 20.35], [-5.5, 10.89, 20.96], [-7.92, 7.25, 20.91], [0.56, 6.04, 21.5], [0.56, 1.23, 21.52], [1.7, 3.6, 22.35], [-7.23, 7.21, 22.61], [-6.01, 12.1, 23.39], [-6.08, 9.6, 23.41], [4.74, 7.25, 23.91], [2.39, 3.61, 24.04], [1.26, 2.29, 24.54], [1.32, 5.0, 24.43], [-6.48, 10.9, 25.62], [2.99, 7.27, 6.93], [0.08, 8.63, 7.97], [-4.73, 5.89, 7.98], [-3.36, 3.63, 8.69], [3.82, 7.27, 8.45], [-2.16, 6.01, 9.17], [2.65, 8.52, 9.16], [-1.01, 3.63, 10.0], [4.56, 7.27, 10.13], [-3.97, 4.87, 11.09], [0.85, 9.66, 11.09], [2.1, 7.27, 11.59], [-0.31, 3.63, 11.69], [-1.47, 2.39, 12.24], [-1.47, 4.88, 12.24], [4.44, 7.27, 13.11], [-4.39, 3.64, 13.33], [1.52, 8.52, 14.17], [-3.29, 6.02, 14.17], [-2.04, 3.64, 14.76], [0.36, 7.27, 14.76], [-0.8, 6.02, 15.34], [-0.8, 1.25, 15.34], [-4.5, 3.64, 16.19], [1.1, 7.27, 16.41], [-2.61, 4.89, 17.25], [-2.61, 2.38, 17.25], [3.45, 7.27, 17.83], [-3.77, 3.64, 17.83], [-0.11, 2.38, 18.42], [-0.11, 4.89, 18.42], [0.99, 7.27, 19.26], [-3.03, 3.64, 19.48], [2.88, 8.51, 20.34], [-1.95, 6.01, 20.35], [-0.67, 3.63, 20.94], [1.72, 7.27, 20.9], [-4.28, 6.04, 21.49], [0.58, 8.52, 21.5], [-3.17, 3.65, 22.39], [2.43, 7.26, 22.59], [-1.23, 4.92, 23.28], [-1.25, 2.41, 23.37], [-0.04, 7.31, 23.9], [-2.39, 3.7, 24.02], [1.35, 9.66, 24.6], [-3.45, 5.06, 24.53], [-1.48, 3.81, 25.52], [-2.09, 9.24, 49.02], [-1.34, 6.72, 48.09], [1.3, 6.99, 47.0], [-2.89, 7.67, 45.05], [0.26, 8.74, 44.06], [0.47, 5.35, 42.99], [-1.57, 9.54, 41.14], [-0.94, 6.93, 40.17], [1.68, 7.17, 39.1], [-2.78, 7.72, 37.25], [0.26, 8.74, 36.28], [0.47, 5.35, 35.22], [-1.57, 9.54, 33.37], [-0.94, 6.93, 32.39], [1.71, 7.24, 31.42], [-2.64, 7.68, 29.42], [0.52, 8.11, 28.06], [0.68, 5.35, 27.5], [2.73, 5.61, 49.02], [-6.15, 10.35, 48.09], [-3.51, 10.62, 47.0], [1.92, 4.04, 45.05], [-4.55, 12.38, 44.06], [-4.34, 8.99, 42.99], [3.24, 5.9, 41.14], [-5.75, 10.56, 40.17], [-3.14, 10.81, 39.1], [2.04, 4.09, 37.25], [-4.55, 12.38, 36.28], [-4.34, 8.99, 35.22], [3.24, 5.9, 33.37], [-5.75, 10.56, 32.39], [-3.08, 10.84, 31.34], [2.25, 4.16, 29.45], [-4.81, 12.27, 28.52], [-4.13, 8.94, 27.41], [-4.49, 5.61, 49.02], [-3.75, 3.08, 48.09], [-1.11, 3.35, 47.0], [-0.48, 11.31, 45.05], [-2.14, 5.11, 44.06], [-1.93, 1.72, 42.99], [-3.98, 5.9, 41.14], [-3.35, 3.29, 40.17], [-0.73, 3.54, 39.1], [-5.18, 4.09, 37.25], [-2.14, 5.11, 36.28], [-1.93, 1.72, 35.22], [-3.98, 5.9, 33.37], [-3.35, 3.29, 32.39], [-0.68, 3.57, 31.35], [-5.08, 4.15, 29.14], [-2.44, 5.04, 28.5], [-1.65, 1.55, 27.35], [0.32, 1.97, 49.02], [-8.56, 6.72, 48.09], [-5.92, 6.99, 47.0], [4.33, 7.67, 45.05], [-6.95, 8.74, 44.06], [-6.74, 5.35, 42.99], [0.83, 2.27, 41.14], [-8.16, 6.93, 40.17], [-5.54, 7.17, 39.1], [-0.37, 0.45, 37.25], [-6.95, 8.74, 36.28], [-6.74, 5.35, 35.22], [0.83, 2.27, 33.37], [-8.16, 6.93, 32.39], [-5.51, 7.21, 31.39], [-0.23, 0.38, 29.44], [-6.74, 8.27, 28.24], [-6.55, 5.61, 27.3]], "largest_force_eV_per_A": 0.23}, "notes_on_the_results": {"warnings": ["BaGeF₆'s bare levels, and so the dipole, are those of its partly filled plane, and may be far from a real surface's. So may the line-up, where the crystals hardly bond.", "The slab of Te carries a field, by which its levels are put 0.17 eV lower at the interface than in its middle. The values are less sure for that."]}, "run_times": ["structure search with the learned potential PET-MAD and D3 (216 atoms): 1,045 s on 16 vCPUs (AMD EPYC).", "r²SCAN+rVV10 potentials and edges of a bulk crystal in our DFT code, 2 runs (3 to 8 atoms): 4 to 5 s each on 16 vCPUs (AMD EPYC).", "HSE06 band edges of a bulk crystal in our DFT code, 2 runs (3 to 8 atoms): 7 to 10 s each on 16 vCPUs (AMD EPYC, Intel Xeon).", "r²SCAN+rVV10 relaxation of a slab in our DFT code, 3 runs (72 to 216 atoms): 135 to 2,704 s each on 16 vCPUs (AMD EPYC, Intel Xeon).", "r²SCAN+rVV10 single point of a slab in our DFT code, 3 runs (72 to 216 atoms): 76 to 469 s each on 16 vCPUs (AMD EPYC)."]}